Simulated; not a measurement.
{"material": "P6₃/mmc Ti₃SiC₂(0001) on I4₁22 CdAs₂(100)", "family": "metals on semiconductors and insulators", "design": {"substrate": "CdAs2", "film": "Ti3SiC2", "fit": 1}, "method": "One abrupt interface between two stoichiometric slabs in vacuum, at 0 K, with the film strained to the substrate. Indices are on the axes of each space group's standard setting. Each crystal was relaxed beforehand in r²SCAN+rVV10 in VASP. The learned potential PET-MAD ranked its faces and endings, and with D3 chose the arrangement, and but for magnetic metals and some other magnets set the film's thinning and inner displacements and each slab's far face, which DFT holds as they are. r²SCAN+rVV10 in our DFT code (PAW, 480 eV, dipole correction) relaxed up to 6 Å on each side of the interface, and the same atoms of each slab alone, for up to three pairs of endings. The values are those of the pair with the highest work of separation less the cost of its two cuts, which is the potential's less what the bare slabs gain in DFT. Band edges are those of the unstrained bulk crystals in HSE06, plus any spin–orbit shift from r²SCAN in VASP, lined up by the atoms' potentials in each slab's middle, and followed to the interface along any field there.", "check_against_measurements": {"summary": "The barriers were compared with published measurements on 249 pairs, whatever face was measured and with a pair's two barriers related by its measured gap, and were 0.45 eV off for electrons and 0.53 for holes (root mean square), with the largest misses on wide gaps. Their differences between two substrates under one metal beat predicting none, though for electrons only narrowly without the gaps of over 5 eV, but those between two metals on one substrate didn't: they were 0.44 eV off against 0.38, though 70% of those measured at 0.2 eV or more had the right sign. The works were compared with those of 62 pairs, mostly from liquid drops on ceramics or glass and then raised by 28% (the median by which the solid metals' calculated surface energies exceed their liquids' measured surface tensions), and were 0.76 J/m² too high on average, most of all on nitrides, SiC and diamond, and their differences were worse than predicting none (1.04 against 0.54 J/m²). The dipole is unchecked. Where two metals' barriers were calculated to differ by 0.65 eV or more, the measured difference was typically a third of that, so a ranking of metals is the calculation's, and may not hold in real contacts. The 25 electron barriers that were calculated at 0.6 eV or less, with 1.5 eV or more for holes, were 0.5 eV too low on average. About a fifth of the library was added after this comparison: most of its magnets, ordered alloys and semimetals, every crystal of over 24 atoms, and those with Pr, Nd or a noble gas. Eleven electron barriers with those metals, seven of them Cr's, were then 0.77 eV off, or 0.43 without Cr on BN, which was 2.2 eV too low. Three more were stopped unfinished.", "properties": {"electron barrier": {"bar": "missed, with an error in a change of substrate of 0.63 eV, against a bar of 0.40 and 1.31 for predicting no change", "least_change_taken_as_resolved": "0.65 eV"}, "hole barrier": {"bar": "missed, with an error in a change of substrate of 0.80 eV, against a bar of 0.40 and 1.71 for predicting no change", "least_change_taken_as_resolved": "0.8 eV"}}, "failed": {"a barrier's change between two metals on one substrate": "an error of 0.44 eV, against a bar of 0.40 and 0.38 for predicting no change", "work of separation": "an error in a change of 1.04 J/m², against a bar of 0.45 and 0.54 for predicting no change"}}, "known_limit": "Against measurements of liquid metals on crystals with a gap, this method's works of separation did worse than predicting no change. They are those of ideal, clean faces, and can be many times the measured ones, above all on diamond, SiC and nitrides. Our DFT code often warns that a k-mesh, which is shifted off Γ, lacks the crystal's symmetry. For 107 bulk crystals with that warning, the HSE06 gaps were within 0.1 eV of VASP's. Its effect on the slabs is untested.", "warnings": ["Nothing tests how far the two crystals would react in time, or whether this interface could be grown. Other faces, endings or oxygen contents can give very different values."], "caution": "Some of these results are doubtful; see the notes after them.", "substrate": {"formula": "CdAs2", "space_group": "I4_122", "lattice_lengths_A": [7.997, 7.997, 4.701], "face": "(100)", "cells_in_the_ending": 1, "outer_planes_before_relaxing": "Cd, As at 0.5 Å, As₂ at 2.0 Å (the cut goes through a plane of Cd₂, and leaves it partly filled, with Cd)", "on_the_relaxed_bare_face": "each element's outermost atom lies at a depth of 0.0 Å for Cd and 0.1 Å for As", "hse06_gap_eV": 0.91, "r2scan_rvv10_gap_without_spin_orbit_coupling_eV": 0.6, "spin_orbit_coupling_included": true, "bare_ionisation_energy_eV": 4.49, "bare_electron_affinity_eV": 3.58}, "film": {"formula": "Ti3SiC2", "space_group": "P6_3/mmc", "lattice_lengths_A": [3.066, 3.066, 17.651], "face": "(0001)", "cells_in_the_ending": 1, "outer_planes_before_relaxing": "Ti, C at 1.1 Å, Ti at 2.4 Å", "on_the_relaxed_bare_face": "each element's outermost atom lies at a depth of 0.0 Å for Ti, 1.0 Å for C and 6.7 Å for Si", "note": "The lattice lengths are the unstrained crystal's, and the bare levels the strained film's.", "bare_work_function_eV": 4.78}, "fit": "9 cells of Ti₃SiC₂(0001) on 2 of CdAs₂(100), with [11-20] along [01-1], in 75.2 Å² and 180 atoms; the film is strained by +2.2% and +0.4% in the plane and −0.9% along its normal", "values": {"electron_barrier_eV": 0.09, "hole_barrier_eV": 0.82, "work_of_separation_J_per_m2": 3.49, "shortest_distance_across_A": 2.5, "interface_dipole_eV": 1.11}, "standard_errors": {"electron_barrier_eV": 0.2, "hole_barrier_eV": 0.2, "interface_dipole_eV": 0.2}, "definitions": {"electron_barrier_eV": "The substrate's conduction edge less the Fermi level.", "hole_barrier_eV": "The Fermi level less the substrate's valence edge.", "work_of_separation_J_per_m2": "The energy to part the interface into two relaxed slabs, with the film still strained.", "shortest_distance_across_A": "The shortest distance between an atom of the substrate and one of the film.", "interface_dipole_eV": "How far joining raises the film's levels against the substrate's, from where a common vacuum level puts them.", "standard_errors": "Rough allowances for tied endings, a field in a slab, charge in r²SCAN's bands or a semimetal's gap on the k-mesh. They aren't statistical, and leave out the method's own error."}, "search": ["the learned potential PET-MAD, with D3's dispersion, relaxed 32 placings of 2 pairs of endings, and has a work of separation of 3.76 J/m² for this one", "CdAs₂ ends, before relaxing and in one cell of its face, in Cd, As at 0.5 Å, As₂ at 2.0 Å (the cut goes through a plane of Cd₂, and leaves it partly filled, with Cd)", "Ti₃SiC₂ ends, before relaxing and in one cell of its face, in Ti, C at 1.1 Å, Ti at 2.4 Å"], "other_endings": [], "bonding": "shortest distance across 2.50 Å (Ti–As, the film's atom first); contacts within 1.17 times their covalent radii and 0.7 Å of both atoms' shortest: Ti–As 23.9 per nm² at 2.50–2.93 Å, Ti–Cd 8.0 per nm² at 2.91–3.21 Å", "structure": {"cell_A": [[4.701, 7.997, 0.0], [-4.701, 7.997, 0.0], [0.0, 0.0, 53.76]], "symbols": "Cd As As As As Cd Cd As As As As Cd Cd As As As As Cd Cd As As As As Cd Cd As As As As Cd Cd As As As As Cd Cd As As As As Cd Cd As As As As Cd Cd As As As As Cd Cd As As As As Cd Cd As As As As Cd Cd As As As As Cd Si Ti C Ti C Ti Si Ti C Ti C Ti Si Ti C Ti C Ti Si Ti C Ti C Ti Si Ti C Ti C Ti Si Ti C Ti C Ti Si Ti C Ti C Ti Si Ti C Ti C Ti Si Ti C Ti C Ti Si Ti C Ti C Ti Si Ti C Ti C Ti Si Ti C Ti C Ti Si Ti C Ti C Ti Si Ti C Ti C Ti Si Ti C Ti C Ti Si Ti C Ti C Ti Si Ti C Ti C Ti Si Ti C Ti C Ti", "substrate_atoms": 72, "positions_from_the_learned_potential_A": [[0.08, 8.5, 7.04], [-2.71, 10.2, 7.13], [0.59, 3.61, 8.57], [-1.85, 8.55, 8.74], [-0.54, 10.09, 10.14], [2.3, 4.06, 10.56], [-3.61, 8.09, 10.82], [-0.59, 13.99, 11.18], [2.94, 7.51, 12.68], [0.59, 4.48, 12.68], [1.76, 6.0, 14.19], [-0.0, 8.0, 14.68], [-1.18, 12.0, 14.68], [-2.94, 10.0, 15.16], [0.59, 3.51, 16.68], [-1.76, 8.48, 16.68], [-0.59, 10.0, 18.19], [2.35, 4.0, 18.68], [-3.53, 8.0, 18.68], [-0.59, 13.99, 19.16], [2.94, 7.51, 20.67], [0.59, 4.48, 20.67], [1.76, 6.0, 22.19], [-0.0, 8.0, 22.67], [-1.18, 12.0, 22.67], [-2.94, 10.0, 23.16], [0.59, 3.51, 24.67], [-1.76, 8.48, 24.67], [-0.62, 10.0, 26.19], [-0.81, 13.68, 26.96], [-3.69, 7.53, 26.23], [-3.43, 7.32, 29.06], [2.55, 7.36, 29.07], [1.41, 4.67, 26.87], [1.09, 4.11, 29.25], [-1.79, 9.83, 28.7], [0.08, 0.51, 7.04], [1.99, 10.2, 7.13], [0.59, 11.6, 8.57], [2.85, 8.55, 8.74], [-0.54, 2.1, 10.14], [2.3, 12.06, 10.56], [1.09, 8.09, 10.82], [-0.59, 5.99, 11.18], [-1.76, 7.51, 12.68], [0.59, 12.48, 12.68], [-2.94, 6.0, 14.19], [4.7, 8.0, 14.68], [-1.18, 4.0, 14.68], [1.76, 10.0, 15.16], [0.59, 11.51, 16.68], [2.94, 8.48, 16.68], [-0.59, 2.0, 18.19], [2.35, 12.0, 18.68], [1.18, 8.0, 18.68], [-0.59, 6.0, 19.16], [-1.76, 7.51, 20.67], [0.59, 12.48, 20.67], [-2.94, 6.0, 22.19], [4.7, 8.0, 22.67], [-1.18, 4.0, 22.67], [1.76, 10.0, 23.16], [0.59, 11.51, 24.67], [2.94, 8.48, 24.67], [-0.56, 1.98, 26.13], [-2.24, 4.24, 26.49], [1.34, 8.31, 26.8], [-0.43, 6.26, 26.73], [-0.65, 7.16, 29.07], [-0.27, 12.15, 29.16], [-2.32, 4.07, 29.16], [-0.59, 1.7, 28.83], [-2.06, 9.69, 46.72], [-0.48, 8.82, 44.58], [-0.48, 10.6, 43.48], [-2.05, 9.71, 42.21], [-0.48, 8.82, 40.93], [-0.48, 10.6, 39.83], [-2.05, 9.72, 37.83], [-0.49, 10.6, 35.82], [-0.49, 8.81, 34.75], [-2.06, 9.71, 33.47], [-0.5, 10.57, 32.24], [-0.5, 8.8, 31.16], [-0.49, 7.03, 46.72], [1.09, 6.16, 44.58], [1.08, 7.94, 43.48], [-0.48, 7.04, 42.21], [1.09, 6.16, 40.93], [1.09, 7.94, 39.83], [-0.48, 7.06, 37.83], [1.08, 7.94, 35.82], [1.08, 6.16, 34.73], [-0.49, 7.03, 33.45], [1.07, 7.91, 32.17], [1.07, 6.16, 31.0], [1.08, 4.36, 46.72], [-2.05, 11.49, 44.58], [2.65, 5.27, 43.48], [1.08, 4.38, 42.21], [-2.05, 11.49, 40.93], [2.65, 5.27, 39.83], [1.08, 4.39, 37.83], [2.65, 5.27, 35.82], [-2.06, 11.49, 34.74], [1.08, 4.39, 33.44], [2.65, 5.29, 32.12], [-2.01, 11.48, 31.12], [-0.49, 12.36, 46.72], [1.09, 11.49, 44.58], [1.08, 13.27, 43.48], [-0.48, 12.38, 42.21], [1.09, 11.49, 40.93], [1.09, 13.27, 39.83], [-0.48, 12.39, 37.83], [1.08, 13.27, 35.82], [1.08, 11.49, 34.74], [-0.5, 12.4, 33.47], [1.07, 13.29, 32.17], [1.07, 11.48, 31.23], [1.08, 9.69, 46.72], [2.65, 8.82, 44.58], [2.65, 10.6, 43.48], [1.08, 9.71, 42.21], [2.65, 8.82, 40.93], [2.65, 10.6, 39.83], [1.08, 9.72, 37.83], [2.65, 10.6, 35.82], [2.65, 8.81, 34.74], [1.08, 9.69, 33.49], [2.65, 10.59, 32.25], [2.66, 8.82, 31.18], [2.64, 7.03, 46.72], [-0.48, 14.15, 44.58], [4.22, 7.94, 43.48], [2.65, 7.04, 42.21], [-0.48, 14.16, 40.93], [4.22, 7.94, 39.83], [2.65, 7.06, 37.83], [4.21, 7.94, 35.82], [-0.49, 14.16, 34.73], [2.65, 7.03, 33.45], [4.22, 7.92, 32.16], [-0.47, 14.16, 31.0], [-3.62, 7.03, 46.72], [-2.05, 6.16, 44.58], [-2.05, 7.94, 43.48], [-3.62, 7.04, 42.21], [-2.05, 6.16, 40.93], [-2.05, 7.94, 39.83], [-3.62, 7.06, 37.83], [-2.06, 7.94, 35.82], [-2.06, 6.16, 34.74], [-3.62, 7.04, 33.45], [-2.05, 7.92, 32.18], [-2.07, 6.12, 31.03], [-2.06, 4.36, 46.72], [-0.48, 3.49, 44.58], [-0.48, 5.27, 43.48], [-2.05, 4.38, 42.21], [-0.48, 3.49, 40.93], [-0.48, 5.27, 39.83], [-2.05, 4.39, 37.83], [-0.49, 5.27, 35.82], [-0.48, 3.5, 34.74], [-2.05, 4.4, 33.47], [-0.49, 5.27, 32.14], [-0.53, 3.48, 31.12], [-0.49, 1.7, 46.72], [-3.62, 8.82, 44.58], [1.08, 2.6, 43.48], [-0.48, 1.71, 42.21], [-3.62, 8.82, 40.93], [1.09, 2.61, 39.83], [-0.48, 1.73, 37.83], [1.08, 2.61, 35.82], [-3.62, 8.82, 34.74], [-0.48, 1.72, 33.47], [1.08, 2.62, 32.2], [-3.6, 8.83, 31.14]], "relaxed_positions_A": [[0.08, 8.5, 7.04], [-2.71, 10.2, 7.13], [0.59, 3.61, 8.57], [-1.85, 8.55, 8.74], [-0.54, 10.09, 10.14], [2.3, 4.06, 10.56], [-3.61, 8.09, 10.82], [-0.59, 13.99, 11.18], [2.94, 7.51, 12.68], [0.59, 4.48, 12.68], [1.76, 6.0, 14.19], [0.0, 8.0, 14.68], [-1.18, 12.0, 14.68], [-2.94, 10.0, 15.16], [0.59, 3.51, 16.68], [-1.76, 8.48, 16.68], [-0.59, 10.0, 18.19], [2.35, 4.0, 18.68], [-3.53, 8.0, 18.68], [-0.59, 13.99, 19.16], [2.94, 7.51, 20.67], [0.59, 4.48, 20.67], [1.76, 6.0, 22.19], [0.0, 8.0, 22.67], [-1.18, 12.0, 22.67], [-2.94, 10.0, 23.16], [0.59, 3.51, 24.67], [-1.76, 8.48, 24.67], [-0.61, 9.99, 26.2], [-0.9, 13.76, 26.99], [-3.67, 7.47, 26.22], [-3.31, 7.33, 29.12], [2.53, 7.38, 29.15], [1.45, 4.51, 27.0], [1.12, 4.18, 29.36], [-1.74, 9.86, 28.75], [0.08, 0.51, 7.04], [1.99, 10.2, 7.13], [0.59, 11.6, 8.57], [2.85, 8.55, 8.74], [-0.54, 2.1, 10.14], [2.3, 12.06, 10.56], [1.09, 8.09, 10.82], [-0.59, 5.99, 11.18], [-1.76, 7.51, 12.68], [0.59, 12.48, 12.68], [-2.94, 6.0, 14.19], [4.7, 8.0, 14.68], [-1.18, 4.0, 14.68], [1.76, 10.0, 15.16], [0.59, 11.51, 16.68], [2.94, 8.48, 16.68], [-0.59, 2.0, 18.19], [2.35, 12.0, 18.68], [1.18, 8.0, 18.68], [-0.59, 6.0, 19.16], [-1.76, 7.51, 20.67], [0.59, 12.48, 20.67], [-2.94, 6.0, 22.19], [4.7, 8.0, 22.67], [-1.18, 4.0, 22.67], [1.76, 10.0, 23.16], [0.59, 11.51, 24.67], [2.94, 8.48, 24.67], [-0.59, 2.0, 26.14], [-2.29, 4.24, 26.52], [1.34, 8.29, 26.8], [-0.35, 6.18, 26.83], [-0.56, 7.12, 29.14], [-0.24, 12.24, 29.23], [-2.29, 4.06, 29.22], [-0.53, 1.72, 28.84], [-2.03, 9.72, 46.79], [-0.45, 8.85, 44.65], [-0.46, 10.63, 43.55], [-2.02, 9.74, 42.28], [-0.45, 8.85, 41.0], [-0.45, 10.63, 39.91], [-2.02, 9.75, 37.9], [-0.46, 10.63, 35.9], [-0.46, 8.85, 34.81], [-2.03, 9.74, 33.54], [-0.46, 10.6, 32.29], [-0.49, 8.84, 31.2], [-0.46, 7.05, 46.79], [1.11, 6.18, 44.65], [1.11, 7.96, 43.55], [-0.46, 7.07, 42.28], [1.11, 6.18, 41.0], [1.11, 7.96, 39.91], [-0.46, 7.08, 37.9], [1.11, 7.96, 35.9], [1.11, 6.18, 34.8], [-0.46, 7.06, 33.54], [1.1, 7.96, 32.22], [1.1, 6.19, 31.12], [1.1, 4.39, 46.79], [-2.02, 11.51, 44.65], [2.68, 5.29, 43.55], [1.11, 4.4, 42.28], [-2.02, 11.51, 41.0], [2.68, 5.3, 39.91], [1.11, 4.42, 37.9], [2.67, 5.3, 35.9], [-2.03, 11.52, 34.8], [1.11, 4.42, 33.53], [2.68, 5.3, 32.21], [-1.99, 11.51, 31.19], [-0.46, 12.38, 46.79], [1.11, 11.51, 44.65], [1.11, 13.29, 43.55], [-0.46, 12.4, 42.28], [1.11, 11.51, 41.0], [1.11, 13.29, 39.91], [-0.46, 12.41, 37.9], [1.11, 13.29, 35.9], [1.1, 11.52, 34.81], [-0.47, 12.42, 33.54], [1.09, 13.3, 32.24], [1.1, 11.51, 31.28], [1.1, 9.72, 46.79], [2.68, 8.85, 44.65], [2.68, 10.63, 43.55], [1.11, 9.74, 42.28], [2.68, 8.85, 41.0], [2.68, 10.63, 39.91], [1.11, 9.75, 37.9], [2.67, 10.63, 35.9], [2.68, 8.85, 34.8], [1.11, 9.72, 33.55], [2.67, 10.63, 32.3], [2.7, 8.86, 31.2], [2.67, 7.05, 46.79], [-0.45, 14.18, 44.65], [4.25, 7.96, 43.55], [2.68, 7.07, 42.28], [-0.45, 14.18, 41.0], [4.25, 7.96, 39.91], [2.68, 7.08, 37.9], [4.24, 7.96, 35.9], [-0.46, 14.18, 34.8], [2.68, 7.07, 33.52], [4.25, 7.97, 32.22], [-0.47, 14.19, 31.08], [-3.6, 7.05, 46.79], [-2.02, 6.18, 44.65], [-2.02, 7.96, 43.55], [-3.59, 7.07, 42.28], [-2.02, 6.18, 41.0], [-2.02, 7.96, 39.91], [-3.59, 7.08, 37.9], [-2.03, 7.96, 35.9], [-2.03, 6.19, 34.8], [-3.6, 7.07, 33.53], [-2.02, 7.96, 32.24], [-2.04, 6.15, 31.14], [-2.03, 4.39, 46.79], [-0.45, 3.51, 44.65], [-0.46, 5.29, 43.55], [-2.02, 4.4, 42.28], [-0.45, 3.52, 41.0], [-0.45, 5.3, 39.91], [-2.02, 4.42, 37.9], [-0.46, 5.3, 35.9], [-0.46, 3.52, 34.8], [-2.02, 4.41, 33.55], [-0.46, 5.29, 32.22], [-0.49, 3.51, 31.18], [-0.46, 1.72, 46.79], [-3.59, 8.85, 44.65], [1.11, 2.63, 43.55], [-0.46, 1.74, 42.28], [-3.59, 8.85, 41.0], [1.11, 2.63, 39.91], [-0.46, 1.75, 37.9], [1.11, 2.63, 35.9], [-3.6, 8.85, 34.81], [-0.45, 1.75, 33.54], [1.11, 2.64, 32.27], [-3.58, 8.87, 31.19]], "largest_force_eV_per_A": 0.052}, "notes_on_the_results": {"warnings": ["CdAs₂'s bare levels, and so the dipole, are those of its partly filled plane, and may be far from a real surface's. So may the line-up, where the crystals hardly bond.", "The Fermi level has reached r²SCAN's own conduction band, whose carriers hold it back, so the barriers are less sure. The edges are read just behind the relaxed atoms.", "The joined cell has rearranged, moving an atom of As in CdAs₂ by 3.1 Å, and another search could end elsewhere."]}, "run_times": ["structure search with the learned potential PET-MAD and D3 (180 atoms): 423 s on 16 vCPUs (AMD EPYC).", "r²SCAN+rVV10 potentials and edges of a bulk crystal in our DFT code (6 atoms): 7 s on 16 vCPUs (AMD EPYC).", "HSE06 band edges of a bulk crystal in our DFT code (6 atoms): 24 s on 16 vCPUs (AMD EPYC).", "r²SCAN+rVV10 relaxation of a slab in our DFT code, 3 runs (72 to 180 atoms): 76 to 1,740 s each on 16 vCPUs (AMD EPYC, Intel Xeon).", "r²SCAN+rVV10 single point of a slab in our DFT code (180 atoms): 565 s on 60 vCPUs (AMD EPYC).", "r²SCAN+rVV10 single point of a slab in our DFT code, 2 runs (72 to 108 atoms): 74 to 119 s each on 16 vCPUs (AMD EPYC, Intel Xeon)."]}